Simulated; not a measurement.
{"material": "amorphous Si₅₁Sr₂₃Sc₂₀Ti₆ oxynitride with 14% N", "family": "silicate, aluminate and oxynitride glasses", "design": {"Al": 0, "Mg": 0, "Sr": 23, "La": 0, "Y": 0, "Sc": 20, "Ta": 0, "Ti": 6, "nitrogen": 14}, "nominal_atomic_percent": {"Si": 19.92, "Sr": 8.98, "Sc": 7.81, "Ti": 2.34, "O": 52.42, "N": 8.53}, "method": "One small cell of this glass, which a learned potential quenched from the melt. r²SCAN in the DFT code relaxed the atoms without spin, in a cell whose volume the potential had set, and HSE06 was run on the result. A gap lies between a cell's highest filled and lowest empty levels at Γ, so tail and defect states count. The formation energy is from the elements' crystals and O₂ and N₂ molecules, with no correction. The quench is many orders of magnitude faster than any real melt's, and the glass has no hydrogen or pores, so a deposited film may be denser or lighter. This composition may crystallise, unmix or lose nitrogen when it is really melted.", "check_against_measurements": "None of these values has been checked against measurements.", "atoms_in_the_cell": {"N": 6, "O": 41, "Sc": 6, "Si": 16, "Sr": 7, "Ti": 1}, "shows_crystalline_order": false, "formation_energy_ev_per_atom": -2.929, "r2scan_gap_ev": 3.256, "hse06_gap_ev": 4.458, "relaxation": {"converged": true, "steps": 9, "energy_change_ev": -0.159, "largest_force_left_ev_per_angstrom": 0.039}, "structure_from_the_learned_potential": {"cubic_cell_side_angstrom": 10.256, "positions_angstrom": {"N": [[2.318, 3.239, 1.851], [5.896, 0.223, 3.689], [4.67, 8.048, 9.821], [1.937, 8.272, 10.056], [6.233, 1.921, 5.941], [6.172, 1.326, 1.062]], "O": [[3.293, 8.675, 1.944], [0.098, 8.383, 5.799], [2.205, 9.969, 5.259], [3.711, 3.648, 6.834], [4.144, 2.792, 10.094], [0.272, 2.104, 6.111], [0.129, 3.391, 8.434], [0.821, 10.042, 7.92], [6.775, 6.59, 0.103], [0.385, 1.644, 2.811], [2.831, 5.148, 10.112], [7.074, 3.919, 10.114], [7.771, 5.558, 8.156], [5.231, 5.253, 8.573], [5.581, 1.16, 8.577], [7.144, 8.25, 4.645], [3.723, 0.298, 0.064], [2.284, 7.886, 7.557], [7.821, 5.04, 2.399], [8.421, 6.208, 5.738], [7.983, 0.712, 7.278], [7.103, 2.591, 3.644], [5.788, 9.62, 6.492], [4.342, 2.468, 3.914], [0.783, 4.844, 6.325], [10.145, 6.343, 1.694], [7.291, 9.084, 9.334], [4.789, 4.547, 1.722], [0.456, 9.282, 2.673], [6.43, 8.804, 1.552], [6.149, 4.838, 6.154], [1.875, 6.871, 4.103], [9.857, 3.756, 1.363], [4.542, 8.261, 4.584], [9.378, 0.342, 4.608], [10.112, 4.817, 3.825], [10.034, 7.633, 8.543], [0.651, 1.628, 0.225], [3.931, 6.269, 6.68], [8.356, 0.282, 2.143], [8.595, 3.706, 6.461]], "Sc": [[0.095, 6.353, 5.141], [3.477, 6.685, 8.821], [2.87, 7.883, 5.561], [8.284, 1.892, 5.458], [6.546, 3.476, 1.796], [1.431, 7.677, 2.129]], "Si": [[5.861, 9.164, 4.862], [4.708, 4.869, 6.986], [3.427, 8.909, 0.33], [5.76, 1.881, 4.344], [3.477, 3.993, 0.87], [9.755, 0.261, 3.01], [4.992, 1.371, 10.113], [1.118, 8.506, 8.559], [9.447, 5.017, 2.385], [6.687, 0.097, 2.132], [6.311, 8.204, 10.219], [7.687, 5.085, 6.571], [6.324, 0.799, 7.144], [6.684, 5.275, 9.378], [10.254, 3.539, 6.855], [0.81, 2.598, 1.487]], "Sr": [[0.041, 5.509, 9.615], [2.526, 4.057, 4.466], [2.996, 0.618, 3.01], [8.597, 1.12, 9.691], [8.155, 8.315, 7.112], [6.107, 6.711, 2.989], [2.156, 1.962, 8.578]], "Ti": [[0.586, 10.111, 5.957]]}}, "structure_relaxed_by_dft": {"cubic_cell_side_angstrom": 10.256, "positions_angstrom": {"N": [[2.315, 3.253, 1.824], [5.883, 0.247, 3.683], [4.673, 8.073, 9.811], [1.925, 8.276, 10.044], [6.221, 1.927, 5.932], [6.18, 1.356, 1.052]], "O": [[3.264, 8.655, 1.94], [0.075, 8.385, 5.796], [2.199, 9.934, 5.274], [3.692, 3.635, 6.872], [4.146, 2.789, 10.06], [0.366, 2.168, 6.114], [0.157, 3.401, 8.46], [0.825, 10.028, 7.904], [6.78, 6.616, 0.1], [0.39, 1.658, 2.819], [2.845, 5.156, 10.102], [7.089, 3.953, 10.1], [7.74, 5.601, 8.147], [5.213, 5.251, 8.591], [5.555, 1.119, 8.568], [7.136, 8.256, 4.602], [3.728, 0.303, 0.122], [2.265, 7.84, 7.533], [7.853, 5.062, 2.418], [8.412, 6.186, 5.734], [7.969, 0.723, 7.265], [7.051, 2.64, 3.651], [5.792, 9.626, 6.455], [4.274, 2.446, 3.96], [0.768, 4.892, 6.37], [10.205, 6.317, 1.738], [7.302, 9.074, 9.309], [4.823, 4.514, 1.691], [0.441, 9.313, 2.7], [6.416, 8.836, 1.541], [6.14, 4.813, 6.177], [1.845, 6.892, 4.126], [9.848, 3.732, 1.371], [4.533, 8.284, 4.546], [9.36, 0.375, 4.627], [10.138, 4.765, 3.846], [10.026, 7.628, 8.538], [0.675, 1.588, 0.228], [3.956, 6.255, 6.668], [8.355, 0.299, 2.151], [8.599, 3.707, 6.51]], "Sc": [[0.083, 6.323, 5.136], [3.492, 6.702, 8.818], [2.914, 7.839, 5.564], [8.247, 1.944, 5.449], [6.595, 3.512, 1.765], [1.416, 7.716, 2.154]], "Si": [[5.864, 9.17, 4.832], [4.698, 4.843, 7.001], [3.417, 8.909, 0.33], [5.721, 1.904, 4.337], [3.489, 3.988, 0.846], [9.738, 0.295, 3.037], [4.99, 1.373, 10.106], [1.118, 8.489, 8.538], [9.479, 4.996, 2.398], [6.681, 0.127, 2.135], [6.316, 8.228, 10.212], [7.678, 5.08, 6.586], [6.312, 0.796, 7.138], [6.672, 5.306, 9.38], [0.007, 3.555, 6.889], [0.815, 2.585, 1.474]], "Sr": [[0.151, 5.526, 9.646], [2.385, 3.909, 4.5], [3.02, 0.594, 2.991], [8.686, 1.013, 9.646], [8.122, 8.287, 7.098], [6.135, 6.739, 2.983], [2.177, 1.956, 8.547]], "Ti": [[0.581, 10.073, 5.946]]}}, "run_times": ["a learned potential's quench at 7 K/ps in LAMMPS, 4 melts to a run, 4 runs (400 to 402 atoms): 3,044 to 3,076 s each on 4 vCPUs (AMD EPYC).", "a learned potential's quench of 6 small cells in LAMMPS (82 atoms): 365 s on 4 vCPUs (AMD EPYC).", "r²SCAN relaxation, 6 runs (77 to 82 atoms): 50 to 161 s each on 16 vCPUs (Intel Xeon).", "r²SCAN single point, 6 runs (77 to 82 atoms): 8 to 12 s each on 16 vCPUs (Intel Xeon).", "HSE06 single point, 6 runs (77 to 82 atoms): 19 to 36 s each on 16 vCPUs (AMD EPYC, Intel Xeon)."]}